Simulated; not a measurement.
{"formula": "Li3Cm(BO3)2", "space_group": "P2_1/c", "property": "magnetic ground state among collinear orders", "method": {"name": "r²SCAN", "program": "dft", "known_error": "On compounds of Ce, Yb and the actinides in our tests, it told rightly whether a magnet has a net moment or is an antiferromagnet in 29 of 41, and gave moments to 30 of 43 that have no magnetic order."}, "notes": ["The moments are spins alone, and a site's is that within a sphere whose radius is about 0.4 of its atom's shortest bond.", "The values with spin–orbit coupling rest on a further run, with no atom moved and the spins started along c. All the others leave it out.", "Nearly all the compounds of Cm from which the hull is built are copies of like elements' compounds, so a missing competing phase is likelier than usual.", "The gap in r²SCAN is typically 20 to 30% too narrow, by our tests.", "With spin–orbit coupling a gap in r²SCAN is usually too narrow, so it needn't be nearer the real one than the gap without."], "caution": "Some of these results are doubtful; see the notes after them.", "values": {"magnetic_order": "antiferromagnetic", "kind_of_order_is_decided_in_this_method": true, "net_moment_μB_per_formula_unit": 0.0, "site_moments_μB": {"Cm": [6.42, -6.42]}, "with_spin_orbit": {"sizes_of_spin_moments_μB": {"Cm": 6.25}}, "without_it_on_the_same_k_points": {"sizes_of_spin_moments_μB": {"Cm": 6.42}}, "list_of_orders": [{"order": "spins opposed in all of the Cm–Cm pairs at 3.92 Å, none at 4.99 Å, none at 6.09 Å and all at 6.13 Å", "energy_meV_per_magnetic_atom": -2.1}, {"order": "spins opposed in all of the Cm–Cm pairs at 3.92 Å, half at 4.99 Å, none at 6.09 Å and half at 6.13 Å", "energy_meV_per_magnetic_atom": -2.1}, {"order": "spins opposed in all of the Cm–Cm pairs at 3.92 Å, half at 4.99 Å, all at 6.09 Å and half at 6.13 Å", "energy_meV_per_magnetic_atom": -2.0}, {"order": "the ground state's order (spins opposed in all of the Cm–Cm pairs at 3.92 Å, none at 4.99 Å, all at 6.09 Å and none at 6.13 Å)", "energy_meV_per_magnetic_atom": -2.0}, {"order": "spins opposed in all of the Cm–Cm pairs at 3.92 Å, all at 4.99 Å, all at 6.09 Å and all at 6.13 Å", "energy_meV_per_magnetic_atom": -2.0}, {"order": "parallel spins", "energy_meV_per_magnetic_atom": 0}]}, "structure": {"cell": {"a": 8.874, "b": 6.412, "c": 10.166, "beta": 117.35}, "sites": [["Li", "4e", 0.1075, 0.2418, 0.4764], ["Li", "4e", 0.2017, 0.5621, 0.166], ["Li", "4e", 0.3375, 0.7208, 0.5438], ["Cm", "4e", 0.3157, 0.0274, 0.2982], ["B", "4e", 0.042, 0.665, 0.8271], ["B", "4e", 0.4507, 0.1687, 0.1054], ["O", "4e", 0.0849, 0.7144, 0.7156], ["O", "4e", 0.1134, 0.209, 0.6808], ["O", "4e", 0.1659, 0.5624, 0.9507], ["O", "4e", 0.2994, 0.0665, 0.0583], ["O", "4e", 0.4371, 0.6776, 0.2446], ["O", "4e", 0.4924, 0.2219, 0.5107]], "relaxed_in": "r²SCAN", "starting_structure": "a guess, made by putting other elements into another crystal's structure, with its cell estimated from like compounds, by learned potentials and a fit to DFT's volumes"}, "ground_state": {"method": "r²SCAN", "program": "dft", "energy_above_hull_meV_per_atom": 0}, "notes_on_the_results": {"notes": ["By their coarse meshes of k-points, the list's energies can be several meV off.", "Spins are opposed in all of the Cm–Cm pairs at 3.92 Å and in none at 4.99 Å. The spins form alternating (1 1 −2) layers, 1.8 to 2.2 Å apart. The pairs that O bridges at over 140° are Cm–O–Cm at 4.99 Å (143°), all parallel.", "This is the lowest state found from 13 collinear starts. The list's distances and energies, per Cm, are from rougher runs with fewer k-points, on the structure relaxed from parallel spins. With the full k-points, and relaxed only where that promised a gain, this state lies 2.0 meV per Cm below parallel spins. Relaxing this order promised next to no gain, so its structure is the one to which the parallel start relaxed. The order that is lowest in the list has no final run to set against this one, so the pattern of the opposed spins is in doubt. The list leaves out further states, from −1.9 up.", "The ground state's band edges weren't searched for again with spin–orbit coupling, so its gap with that may be too wide."]}}